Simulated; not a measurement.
{"formula": "GePSe", "space_group": "Pnna", "property": "band gap", "method": {"name": "HSE06, without phonons or spin–orbit coupling, but for the values that name the coupling", "program": "dft", "known_error": "In our tests on 150 semiconductors to which it gave 1 to 4 eV, HSE06 missed the measured gap by 0.3 eV on average, and was up to about 1 eV too narrow in ionic ones."}, "notes": ["HSE06's band edges were sought on its k-mesh, at points where the ground state's bands lie at or near their edges, and where its own levels pointed to a narrower gap. So a place that symmetry doesn't fix is usually taken from those bands, and is only rough.", "Coordinates of k are in the reciprocal axes of the conventional cell."], "values": {"band_gap_eV": 2.21, "gap_type": "indirect", "valence_top_at": "near k = (0.29, 0, 0)", "conduction_bottom_at": "Γ", "least_direct_gap_eV": 2.41, "least_direct_gap_at": "Γ", "band_gap_with_spin_orbit_eV": 2.21}, "structure": {"cell": {"a": 4.96, "b": 9.888, "c": 11.934}, "sites": [["Ge", "4c", 0.25, 0, 0.229], ["Ge", "4d", 0.7133, 0.25, 0.25], ["P", "8e", 0.0863, 0.5764, 0.856], ["Se", "8e", 0.0733, 0.6644, 0.393]], "relaxed_in": "r²SCAN+rVV10", "starting_structure": "a guess, made by putting other elements into another crystal's structure, and relaxing or resizing it with learned potentials"}, "ground_state": {"method": "r²SCAN+rVV10", "program": "dft", "energy_above_hull_meV_per_atom": 0, "band_gap_eV": 1.69, "magnetic_order": "none"}, "notes_on_the_results": {"notes": ["Spin–orbit coupling doesn't change the gap in r²SCAN on this structure, and so is taken not to change HSE06's."]}, "run_times": {"this_property": ["HSE06 single point with band energies (24 atoms, 20 k-points, bands at 8 k-points): 30 s on 32 vCPUs (AMD EPYC).", "r²SCAN single point (24 atoms, 16 k-points): 16 s on 4 vCPUs (AMD EPYC).", "r²SCAN single point (24 atoms, 72 k-points): 13 s on 16 vCPUs (AMD EPYC).", "r²SCAN single point with band energies (24 atoms, 16 k-points, bands at 59 k-points): 24 s on 16 vCPUs (AMD EPYC).", "r²SCAN single point with band energies, 2 runs (24 atoms, 16 k-points): 19 s (bands at 7 k-points) and 22 s (bands at 12 k-points) on 4 vCPUs (AMD EPYC).", "r²SCAN+SOC single point with band energies (24 atoms, 16 k-points, with a search for the band edges over many further k-points): 32 s on 16 vCPUs (AMD EPYC).", "Together these used 38 vCPU-minutes.", "Of these, the runs added for a study of the band edges with spin–orbit coupling (methods run: r²SCAN, r²SCAN+SOC) used 22 vCPU-minutes.", "A calculation may also rest on runs that weren't added for it."]}}